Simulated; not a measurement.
{"material": "One layer of PtS₂ on one polar layer of α-In₂Se₃, in both of its polarities", "series": ["One layer of a semiconductor on one of α-In₂Se₃: the semiconductor, and with it the polar layer's strain changes", "One layer of PtS₂ on one polar layer: the polar layer, and with it that layer's strain changes"], "method": "Plane-wave PAW DFT in VASP, with static nuclei and a dipole correction, for a free-standing stack. It's relaxed in r²SCAN+rVV10 at 400 eV and 6×6 k-points, and again in each of rev-vdW-DF2 and optB86b-vdW, on that method's own lattice. The cell has 2×2 of the semiconductor, on its own lattice, over √3×√3 of the polar layer, which is strained to fit it. Their lattices are 30° apart. HSE06-D3(BJ) gives single points on the r²SCAN+rVV10 structures, at 350 eV and 3×3 k-points. Levels are generalised Kohn–Sham ones, on the mesh and the lines of symmetry, or for HSE06 on its mesh and at the main method's edges and valleys. Spin–orbit coupling is left out unless it's named, and starts with spin were tried in r²SCAN+rVV10. Each layer's type of structure is assumed, and it may never have been made in that form. In each polarity, every registry in which the layers share a threefold axis was roughly relaxed in rev-vdW-DF2, with the semiconductor as it is and turned by 60°, and all methods take the lowest. No lower symmetry was tried. The FFT grids are set by hand, so that compared runs share them, and VASP warns wherever one is under its accurate size.", "definitions": "The binding energy is against the layers alone on the same lattice, per area of one interface, and a spacing is between the facing planes of atoms. The potential's step is the electrostatic potential in the vacuum above less that below, and so is positive where the dipole points up. An electron's vacuum level is that much higher below than above. The polarisation is the dipole per area, which is ε₀ times the step. The moved electrons are those that cross the middle of a gap as the layers are put together. A layer's edge is its highest filled or lowest empty state that lies mostly on its atoms, and is null if under 70% of that state does, if it may be a nearly free state, if the filled and empty bands cross, or if none was among the calculated bands.", "known_errors": ["These junctions weren't checked against measurements. The polar layer's strain moves its band edges, and a real junction would have a moiré in its place.", "These methods' gaps, HSE06's included, are usually under a free layer's quasiparticle gap, so they can close the gap, and move charge across it, where a real junction wouldn't."], "layers_from_the_bottom": [{"layer": "α-In₂Se₃", "structure": "of α-In₂Se₃'s type", "r²SCAN+rVV10": {"own_lattice_constant_A": 4.028, "strain_percent": 1.12, "size_of_its_own_step_V": 1.341}}, {"layer": "PtS₂", "structure": "octahedral (T)", "r²SCAN+rVV10": {"own_lattice_constant_A": 3.527, "strain_percent": 0.0, "size_of_its_own_step_V": 0.0}}], "polarities": {"its dipole towards the semiconductor, which lies on its fourfold side": {"rev-vdW-DF2's_rough_energy_in_each_registry_meV_per_A2": [0.0, 0.08, 0.14], "binding_energy_meV_per_A2": {"r²SCAN+rVV10": 12.99}, "spacing_A": {"r²SCAN+rVV10": 3.38, "rev-vdW-DF2": 3.27, "optB86b-vdW": 3.27}, "potential's_step_V": {"r²SCAN+rVV10": 1.244, "rev-vdW-DF2": 1.013, "optB86b-vdW": 1.031, "HSE06-D3(BJ)": 1.33}, "electrons_moved_up_to_the_semiconductor_1e12_per_cm2": {"r²SCAN+rVV10": [2.59]}, "gap_eV": {"r²SCAN+rVV10": 0.883, "rev-vdW-DF2": 0.708, "rev-vdW-DF2 with spin–orbit coupling": 0.694, "optB86b-vdW": 0.721, "HSE06": 1.32}, "valence_and_conduction_edges_against_the_vacuum_above_eV": {"r²SCAN+rVV10": [-5.522, -4.639], "rev-vdW-DF2": [-5.514, -4.807], "rev-vdW-DF2 with spin–orbit coupling": [-5.487, -4.793], "optB86b-vdW": [-5.468, -4.747], "HSE06": [-5.687, -4.368]}, "their_places_in_the_common_cell's_folded_zone": {"r²SCAN+rVV10": ["0.50 of the way from Γ to K, with 100% and 0% on the layers from the bottom", "0.92 of the way from Γ to M, with 2% and 98% on the layers from the bottom"], "rev-vdW-DF2 with spin–orbit coupling": ["Γ, with 100% and 0% on the layers from the bottom", "0.92 of the way from Γ to M, with 2% and 98% on the layers from the bottom"], "HSE06": ["0.47 of the way from Γ to K, with 100% and 0% on the layers from the bottom", "0.92 of the way from Γ to M, with 2% and 98% on the layers from the bottom"]}, "alignment": {"r²SCAN+rVV10": "staggered, with the valence edge on the polar layer and the conduction edge on the semiconductor", "rev-vdW-DF2": "staggered, with the valence edge on the polar layer and the conduction edge on the semiconductor", "rev-vdW-DF2 with spin–orbit coupling": "staggered, with the valence edge on the polar layer and the conduction edge on the semiconductor", "optB86b-vdW": "staggered, with the valence edge on the polar layer and the conduction edge on the semiconductor", "HSE06": "staggered, with the valence edge on the polar layer and the conduction edge on the semiconductor"}, "semiconductor's_valence_and_conduction_edges_over_the_polar_layer's_eV": {"r²SCAN+rVV10": [null, -0.344], "rev-vdW-DF2": [null, -0.121], "rev-vdW-DF2 with spin–orbit coupling": [null, -0.118], "optB86b-vdW": [null, -0.136], "HSE06": [-1.217, -0.279]}, "semiconductor's_edges_against_the_vacuum_below_the_polar_layer_eV": {"r²SCAN+rVV10": [null, -5.883], "rev-vdW-DF2": [null, -5.82], "rev-vdW-DF2 with spin–orbit coupling": [null, -5.804], "optB86b-vdW": [null, -5.778], "HSE06": [-8.234, -5.697]}}, "its dipole away from the semiconductor, which lies on its sixfold side": {"rev-vdW-DF2's_rough_energy_in_each_registry_meV_per_A2": [0.0, 0.05, 0.12], "binding_energy_meV_per_A2": {"r²SCAN+rVV10": 13.6}, "spacing_A": {"r²SCAN+rVV10": 3.34, "rev-vdW-DF2": 3.21, "optB86b-vdW": 3.22}, "potential's_step_V": {"r²SCAN+rVV10": -1.372, "rev-vdW-DF2": -1.18, "optB86b-vdW": -1.183, "HSE06-D3(BJ)": -1.379}, "electrons_moved_up_to_the_semiconductor_1e12_per_cm2": {"r²SCAN+rVV10": [1.29]}, "gap_eV": {"r²SCAN+rVV10": 0.936, "rev-vdW-DF2": 0.583, "rev-vdW-DF2 with spin–orbit coupling": 0.545, "optB86b-vdW": 0.608, "HSE06": 1.394}, "valence_and_conduction_edges_against_the_vacuum_above_eV": {"r²SCAN+rVV10": [-6.527, -5.59], "rev-vdW-DF2": [-6.36, -5.776], "rev-vdW-DF2 with spin–orbit coupling": [-6.305, -5.76], "optB86b-vdW": [-6.322, -5.714], "HSE06": [-6.858, -5.464]}, "their_places_in_the_common_cell's_folded_zone": {"r²SCAN+rVV10": ["0.67 of the way from Γ to M, with 22% and 78% on the layers from the bottom", "Γ, with 97% and 3% on the layers from the bottom"], "rev-vdW-DF2 with spin–orbit coupling": ["0.73 of the way from Γ to K, with 22% and 78% on the layers from the bottom", "Γ, with 94% and 6% on the layers from the bottom"], "HSE06": ["0.67 of the way from Γ to M, with 34% and 66% on the layers from the bottom", "Γ, with 98% and 2% on the layers from the bottom"]}, "alignment": {"r²SCAN+rVV10": "staggered, with the valence edge on the semiconductor and the conduction edge on the polar layer", "rev-vdW-DF2": "mixed, with the valence edge on both and the conduction edge on the polar layer", "rev-vdW-DF2 with spin–orbit coupling": "staggered, with the valence edge on the semiconductor and the conduction edge on the polar layer", "optB86b-vdW": "staggered, with the valence edge on the semiconductor and the conduction edge on the polar layer", "HSE06": "mixed, with the valence edge on both and the conduction edge on the polar layer"}, "semiconductor's_valence_and_conduction_edges_over_the_polar_layer's_eV": {"r²SCAN+rVV10": [null, null], "rev-vdW-DF2": [null, null], "rev-vdW-DF2 with spin–orbit coupling": [null, null], "optB86b-vdW": [null, null], "HSE06": [null, null]}, "semiconductor's_edges_against_the_vacuum_below_the_polar_layer_eV": {"r²SCAN+rVV10": [-5.154, null], "rev-vdW-DF2": [null, null], "rev-vdW-DF2 with spin–orbit coupling": [-5.135, null], "optB86b-vdW": [-5.138, null], "HSE06": [null, null]}}}, "changes_as_the_dipole_turns_towards_the_semiconductor": {"energy_meV_per_A2": {"r²SCAN+rVV10": 0.61, "rev-vdW-DF2": 0.91, "optB86b-vdW": 0.83, "HSE06-D3(BJ)": 0.95}, "methods_agree_on_the_lower_polarity": "yes", "potential's_step_V": {"r²SCAN+rVV10": 2.617, "rev-vdW-DF2": 2.193, "optB86b-vdW": 2.215, "HSE06-D3(BJ)": 2.709}, "mean_electrostatic_potential_at_the_semiconductor's_atoms_over_the_polar_layer's_V": {"r²SCAN+rVV10": 1.284, "rev-vdW-DF2": 1.06, "rev-vdW-DF2 with spin–orbit coupling": 1.054, "optB86b-vdW": 1.072, "HSE06": 1.341}}, "r²SCAN+rVV10_structure_with_the_dipole_towards_the_semiconductor": {"cell_A": [[6.1094, -3.5273, 0.0], [6.1094, 3.5273, 0.0], [0.0, 0.0, 27.0]], "fractional_positions": {"Se": "0.6669 0.9997 0.2669; 0.0000 0.0000 0.3771; 0.6644 0.0023 0.5149; 0.9997 0.3334 0.2669; 0.3333 0.3333 0.3762; 0.0023 0.3333 0.5149; 0.3334 0.6669 0.2669; 0.6667 0.6667 0.3771; 0.3333 0.6644 0.5149", "In": "0.3333 0.9999 0.3148; 0.0000 0.0000 0.4702; 0.6668 0.3333 0.3148; 0.3333 0.3333 0.4691; 0.9999 0.6668 0.3148; 0.6667 0.6667 0.4702", "S": "0.8347 0.8318 0.6405; 0.1672 0.1661 0.7329; 0.8318 0.3336 0.6405; 0.1661 0.6667 0.7329; 0.3336 0.8347 0.6405; 0.6667 0.1672 0.7329; 0.3333 0.3333 0.6402; 0.6667 0.6667 0.7328", "Pt": "0.0000 0.0000 0.6866; 0.0001 0.4996 0.6866; 0.5003 0.0001 0.6866; 0.4996 0.5003 0.6866"}}, "run_times": ["r²SCAN+rVV10 relaxation in VASP, 5 runs (3 to 5 atoms): 111 to 285 s each on 8 vCPUs (AMD EPYC, Intel Xeon).", "rev-vdW-DF2 relaxation in VASP, 3 runs (3 to 5 atoms): 74 to 220 s each on 8 vCPUs (AMD EPYC).", "rev-vdW-DF2 relaxation in VASP, 8 runs (27 atoms): 557 to 1,196 s each on 32 vCPUs (AMD EPYC, Intel Xeon).", "r²SCAN+rVV10 relaxation in VASP, 2 runs (27 atoms): 770 to 1,280 s each on 32 vCPUs (AMD EPYC).", "r²SCAN+rVV10 single point and bands in VASP, 2 runs (27 atoms): 791 to 1,022 s each on 32 vCPUs (AMD EPYC, Intel Xeon).", "r²SCAN+rVV10 single points in VASP (12 atoms): 345 s on 16 vCPUs (Intel Xeon).", "rev-vdW-DF2 single point and bands in VASP, 2 runs (27 atoms): 298 to 310 s each on 32 vCPUs (AMD EPYC).", "rev-vdW-DF2 single point and bands with spin–orbit coupling in VASP, 2 runs (27 atoms): 2,242 to 2,367 s each on 32 vCPUs (AMD EPYC).", "rev-vdW-DF2 single points in VASP (12 atoms): 338 s on 8 vCPUs (AMD EPYC).", "optB86b-vdW relaxation in VASP, 3 runs (3 to 5 atoms): 47 to 238 s each on 8 vCPUs (AMD EPYC).", "optB86b-vdW relaxation in VASP, 2 runs (27 atoms): 474 to 664 s each on 32 vCPUs (AMD EPYC).", "optB86b-vdW single point and bands in VASP, 2 runs (27 atoms): 324 to 656 s each on 32 vCPUs (AMD EPYC).", "optB86b-vdW single points in VASP (12 atoms): 328 s on 8 vCPUs (AMD EPYC).", "r²SCAN+rVV10 single points with spin in VASP, 2 runs (27 atoms): 1,404 to 1,457 s each on 32 vCPUs (AMD EPYC).", "r²SCAN+rVV10 single points of the layers, together and alone, in VASP, 2 runs (27 atoms): 466 to 945 s each on 32 vCPUs (Intel Xeon).", "HSE06-D3(BJ) single point in VASP, 2 runs (27 atoms): 2,035 to 2,805 s each on 32 vCPUs (AMD EPYC)."]}